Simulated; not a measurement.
{"material": "Pnma NaMgF₃(001) on P2₁/c Ba₂TiO₄(10-1)", "family": "junctions of semiconductors and insulators", "design": {"substrate": "Ba2TiO4", "film": "NaMgF3", "fit": 1}, "method": "One abrupt interface between two stoichiometric slabs in vacuum, at 0 K, with the film strained to the substrate. Indices are on the axes of each space group's standard setting. Each crystal was relaxed beforehand in r²SCAN+rVV10 in VASP. The learned potential PET-MAD ranked its faces and endings, and with D3 chose the arrangement, and but for magnetic metals and some other magnets set the film's thinning and inner displacements and each slab's far face, which DFT holds as they are. r²SCAN+rVV10 in our DFT code (PAW, 480 eV, dipole correction) relaxed up to 6 Å on each side of the interface, and the same atoms of each slab alone, for up to three pairs of endings. The values are those of the pair with the highest work of separation less the cost of its two cuts, which is the potential's less what the bare slabs gain in DFT. Band edges are those of the unstrained bulk crystals in HSE06, plus any spin–orbit shift from r²SCAN in VASP, lined up by the atoms' potentials in each slab's middle, and followed to the interface along any field there.", "check_against_measurements": {"summary": "The valence offsets were compared with published measurements on 103 pairs, whatever face was measured, and the conduction offsets on 40, many of them derived from measured gaps. They were 0.91 and 0.93 eV off (root mean square). Half of the valence offsets were within 0.38 eV, but 19 missed by over 1 eV, and the worst by 3.9 eV. Sorted afterwards, those with a face that is said to be made neutral by a partly filled plane, or with a warning of a field, did no better than predicting no change, and those with a gap of over 6 eV were about 1.2 eV off. The work and the dipole are unchecked. About a fifth of the library was added after this comparison: most of its magnets, ordered alloys and semimetals, every crystal of over 24 atoms, and those with Pr, Nd or a noble gas.", "properties": {"valence offset": {"bar": "missed, with a mean error in a change of 0.92 eV, against a bar of 0.35 and 1.76 for predicting no change", "least_change_taken_as_resolved": "0.95 eV"}, "conduction offset": {"bar": "missed, with a mean error in a change of 0.70 eV, against a bar of 0.35 and 1.42 for predicting no change", "least_change_taken_as_resolved": "0.95 eV"}}}, "warnings": ["Only those faces of Ba₂TiO₄ that have small cells were tried, so it may have one of lower energy.", "Nothing tests how far the two crystals would react in time, or whether this interface could be grown. Other faces, endings or oxygen contents can give very different values."], "caution": "Some of these results are doubtful; see the notes after them.", "substrate": {"formula": "Ba2TiO4", "space_group": "P2_1/c", "lattice_lengths_A": [6.095, 7.654, 11.82], "face": "(10-1)", "cells_in_the_ending": 1, "outer_planes_before_relaxing": "O₂, O₂ at 1.2 Å, Ba₄Ti₂ at 1.5 Å, O₂ at 1.8 Å (the cut goes through a plane of O₄, and leaves it partly filled, with O₂)", "on_the_relaxed_bare_face": "each element's outermost atom lies at a depth of 0.0 Å for O, 0.5 Å for Ba and 1.2 Å for Ti", "hse06_gap_eV": 5.76, "r2scan_rvv10_gap_without_spin_orbit_coupling_eV": 4.77, "spin_orbit_coupling_included": true, "bare_ionisation_energy_eV": 6.07, "bare_electron_affinity_eV": 0.3}, "film": {"formula": "NaMgF3", "space_group": "Pnma", "lattice_lengths_A": [5.442, 7.553, 5.269], "face": "(001)", "cells_in_the_ending": 1, "outer_planes_before_relaxing": "F₂, F at 0.5 Å, Na₂Mg₂ at 1.0 Å, F at 1.6 Å", "on_the_relaxed_bare_face": "each element's outermost atom lies at a depth of 0.0 Å for F, 0.5 Å for Na and 1.0 Å for Mg", "note": "The lattice lengths are the unstrained crystal's, and the bare levels the strained film's.", "hse06_gap_eV": 9.61, "r2scan_rvv10_gap_without_spin_orbit_coupling_eV": 8.16, "spin_orbit_coupling_included": false, "bare_ionisation_energy_eV": 10.31, "bare_electron_affinity_eV": 0.71}, "fit": "2 cells of NaMgF₃(001) on 1 of Ba₂TiO₄(10-1), with [010] along [010], in 80.3 Å² and 224 atoms; the film is strained by +1.3% and −3.6% in the plane and +1.4% along its normal", "values": {"valence_offset_eV": -3.59, "conduction_offset_eV": 0.25, "work_of_separation_J_per_m2": 0.97, "shortest_distance_across_A": 1.95, "interface_dipole_eV": 0.65, "alignment": "straddling (type I), with the lower conduction edge in Ba₂TiO₄ and the higher valence edge in Ba₂TiO₄"}, "standard_errors": {}, "definitions": {"valence_offset_eV": "The film's valence edge less the substrate's.", "conduction_offset_eV": "The film's conduction edge less the substrate's.", "work_of_separation_J_per_m2": "The energy to part the interface into two relaxed slabs, with the film still strained.", "shortest_distance_across_A": "The shortest distance between an atom of the substrate and one of the film.", "interface_dipole_eV": "How far joining raises the film's levels against the substrate's, from where a common vacuum level puts them."}, "search": ["the learned potential PET-MAD, with D3's dispersion, relaxed 32 placings, and has a work of separation of 1.09 J/m² for this one", "Ba₂TiO₄ ends, before relaxing and in one cell of its face, in O₂, O₂ at 1.2 Å, Ba₄Ti₂ at 1.5 Å, O₂ at 1.8 Å (the cut goes through a plane of O₄, and leaves it partly filled, with O₂)", "NaMgF₃ ends, before relaxing and in one cell of its face, in F₂, F at 0.5 Å, Na₂Mg₂ at 1.0 Å, F at 1.6 Å"], "other_endings": [], "bonding": "shortest distance across 1.95 Å (Mg–O, the film's atom first); contacts within 1.17 times their covalent radii and 0.7 Å of both atoms' shortest: Mg–O 2.5 per nm² at 1.95–2.01 Å, F–Ti 1.2 per nm² at 2.38 Å, Na–O 2.5 per nm² at 2.53–2.55 Å, F–Ba 7.5 per nm² at 2.57–3.00 Å", "structure": {"cell_A": [[7.654, 0.0, 0.0], [0.0, 10.497, 0.0], [0.0, 0.0, 50.4]], "symbols": "O O O O Ba Ba Ti Ti Ba Ba O O O O O O O O Ba Ba Ti Ti Ba Ba O O O O O O O O Ba Ba Ti Ti Ba Ba O O O O O O O O Ba Ba Ti Ti Ba Ba O O O O O O O O Ba Ba Ti Ti Ba Ba O O O O O O O O Ba Ba Ti Ti Ba Ba O O O O F F F Na Mg Mg Na F F F F F F Na Mg Mg Na F F F F F F Na Mg Mg Na F F F F F F Na Mg Mg Na F F F F F F Na Mg Mg Na F F F F F F Na Mg Mg Na F F F F F F Na Mg Mg Na F F F F F F Na Mg Mg Na F F F F F F Na Mg Mg Na F F F F F F Na Mg Mg Na F F F F F F Na Mg Mg Na F F F F F F Na Mg Mg Na F F F F F F Na Mg Mg Na F F F F F F Na Mg Mg Na F F F", "substrate_atoms": 84, "positions_from_the_learned_potential_A": [[0.94, 0.41, 6.85], [4.83, 2.4, 6.97], [5.27, 5.27, 7.98], [3.7, 9.78, 7.57], [3.8, 7.31, 8.26], [6.05, 0.28, 7.79], [5.72, 3.52, 8.05], [1.97, 10.09, 8.06], [2.19, 2.6, 7.33], [0.02, 6.22, 8.5], [7.55, 3.46, 8.01], [1.31, 8.5, 8.64], [1.93, 0.83, 9.43], [5.3, 2.92, 9.72], [2.4, 5.77, 9.69], [5.89, 7.61, 9.76], [6.22, 10.44, 10.6], [7.56, 5.06, 10.92], [0.02, 2.29, 10.89], [4.98, 5.15, 11.06], [5.53, 8.81, 11.07], [1.67, 5.25, 11.26], [1.2, 8.9, 11.26], [3.81, 1.31, 11.27], [3.76, 8.92, 11.28], [2.44, 3.67, 11.71], [2.03, 6.48, 12.56], [6.31, 8.31, 12.66], [1.34, 0.73, 12.69], [5.62, 2.57, 12.79], [5.21, 5.36, 13.73], [3.91, 0.06, 13.99], [3.83, 7.77, 14.05], [6.45, 0.15, 14.09], [5.97, 3.74, 14.13], [2.14, 0.24, 14.25], [2.62, 3.82, 14.3], [0.0, 6.7, 14.34], [0.08, 3.91, 14.4], [1.38, 9.12, 14.66], [1.79, 1.41, 15.6], [5.17, 3.25, 15.7], [2.49, 6.16, 15.73], [5.86, 8.0, 15.83], [6.27, 0.29, 16.77], [7.57, 5.49, 17.03], [7.65, 2.7, 17.09], [5.03, 5.58, 17.14], [5.51, 9.17, 17.18], [1.69, 5.67, 17.3], [1.21, 9.25, 17.34], [3.82, 1.64, 17.38], [3.74, 9.34, 17.44], [2.44, 4.05, 17.7], [2.03, 6.84, 18.64], [6.31, 8.68, 18.74], [1.34, 1.09, 18.77], [5.62, 2.93, 18.87], [5.18, 5.64, 19.97], [3.93, 0.48, 19.93], [3.82, 8.15, 20.16], [6.45, 0.45, 20.28], [6.04, 4.03, 20.23], [2.18, 0.59, 20.29], [2.66, 4.23, 20.45], [0.01, 7.02, 20.4], [0.16, 4.26, 20.28], [1.41, 9.46, 20.57], [1.81, 1.73, 21.67], [5.48, 3.34, 21.83], [2.33, 6.6, 21.84], [5.89, 8.34, 21.93], [6.51, 0.36, 23.05], [7.62, 5.58, 23.05], [0.1, 2.91, 23.17], [5.08, 6.03, 23.1], [5.37, 9.42, 23.3], [1.69, 5.92, 23.43], [1.27, 9.41, 23.19], [3.87, 1.97, 23.38], [3.71, 9.94, 22.85], [2.65, 4.33, 23.33], [1.98, 7.41, 24.49], [5.38, 8.31, 24.75], [1.42, 3.6, 43.55], [5.43, 3.6, 43.55], [3.43, 1.7, 43.14], [7.25, 4.56, 42.71], [5.28, 2.0, 42.56], [1.57, 2.0, 42.56], [3.43, 4.54, 43.01], [7.25, 6.92, 42.53], [1.79, 5.56, 41.6], [5.06, 5.56, 41.6], [1.8, 2.87, 40.87], [5.05, 2.87, 40.87], [7.25, 4.39, 40.42], [3.43, 6.94, 39.9], [5.34, 4.55, 39.93], [1.51, 4.55, 39.93], [7.25, 2.12, 39.91], [3.43, 4.69, 39.47], [1.15, 6.13, 38.85], [5.7, 6.14, 38.85], [1.14, 3.53, 38.29], [5.71, 3.53, 38.29], [3.43, 2.09, 37.72], [7.25, 4.82, 37.28], [5.34, 1.94, 37.23], [1.51, 1.94, 37.23], [3.43, 4.32, 37.18], [7.25, 7.04, 36.73], [1.88, 5.6, 36.17], [4.96, 5.61, 36.17], [1.88, 2.98, 35.62], [4.96, 2.98, 35.62], [7.25, 4.42, 35.05], [3.43, 6.94, 34.6], [5.34, 4.57, 34.56], [1.51, 4.57, 34.56], [7.26, 2.19, 34.51], [3.43, 4.71, 34.06], [1.14, 6.15, 33.5], [5.71, 6.15, 33.5], [1.14, 3.53, 32.95], [5.71, 3.53, 32.95], [3.43, 2.09, 32.38], [7.25, 4.82, 31.94], [5.34, 1.94, 31.89], [1.51, 1.94, 31.89], [3.43, 4.32, 31.84], [7.25, 7.04, 31.39], [1.87, 5.59, 30.87], [4.97, 5.61, 30.85], [1.84, 2.98, 30.28], [4.98, 2.97, 30.28], [7.24, 4.47, 29.68], [3.46, 6.97, 29.14], [5.32, 4.58, 29.26], [1.52, 4.6, 29.26], [7.34, 2.17, 29.21], [3.42, 4.66, 28.78], [1.27, 6.2, 28.18], [5.64, 6.13, 28.14], [1.12, 3.48, 27.71], [5.63, 3.5, 27.67], [3.41, 2.39, 26.54], [7.19, 4.81, 26.71], [5.37, 1.95, 26.64], [1.43, 2.06, 26.5], [3.42, 4.66, 26.55], [7.3, 7.14, 26.33], [1.44, 5.11, 25.62], [5.29, 5.31, 25.53], [1.42, 8.85, 43.55], [5.43, 8.85, 43.55], [3.43, 6.95, 43.14], [7.25, 9.81, 42.71], [5.28, 7.25, 42.56], [1.57, 7.25, 42.56], [3.43, 9.79, 43.01], [7.25, 1.67, 42.53], [1.79, 0.31, 41.6], [5.06, 0.31, 41.6], [1.8, 8.12, 40.87], [5.05, 8.12, 40.87], [7.25, 9.64, 40.42], [3.43, 1.69, 39.9], [5.34, 9.8, 39.93], [1.51, 9.8, 39.93], [7.25, 7.37, 39.91], [3.43, 9.94, 39.47], [1.15, 0.89, 38.85], [5.7, 0.89, 38.85], [1.14, 8.77, 38.29], [5.71, 8.78, 38.29], [3.43, 7.34, 37.72], [7.25, 10.06, 37.28], [5.34, 7.19, 37.23], [1.51, 7.19, 37.23], [3.43, 9.57, 37.18], [7.25, 1.79, 36.73], [1.88, 0.36, 36.17], [4.96, 0.36, 36.17], [1.88, 8.23, 35.62], [4.96, 8.23, 35.62], [7.25, 9.67, 35.05], [3.43, 1.69, 34.6], [5.34, 9.82, 34.56], [1.51, 9.81, 34.56], [7.26, 7.44, 34.51], [3.43, 9.96, 34.06], [1.14, 0.9, 33.5], [5.71, 0.9, 33.5], [1.14, 8.77, 32.95], [5.71, 8.78, 32.95], [3.43, 7.34, 32.38], [7.25, 10.06, 31.94], [5.34, 7.19, 31.89], [1.51, 7.19, 31.89], [3.43, 9.57, 31.84], [7.25, 1.79, 31.39], [1.85, 0.38, 30.7], [5.0, 0.35, 30.79], [1.9, 8.23, 30.2], [4.95, 8.24, 30.26], [7.29, 9.57, 29.51], [3.4, 1.73, 29.33], [5.34, 9.79, 29.18], [1.55, 9.77, 29.05], [7.23, 7.32, 29.15], [3.45, 10.09, 28.61], [1.1, 0.85, 27.92], [5.81, 0.87, 28.12], [1.45, 8.85, 27.24], [5.46, 8.72, 27.56], [3.48, 7.01, 26.83], [7.05, 9.62, 26.38], [5.39, 7.12, 26.38], [1.56, 7.01, 26.36], [3.6, 9.41, 26.27], [7.16, 2.35, 25.85], [1.67, 1.06, 24.89], [4.98, 0.55, 25.44]], "relaxed_positions_A": [[0.94, 0.41, 6.85], [4.83, 2.4, 6.97], [5.27, 5.27, 7.98], [3.7, 9.78, 7.57], [3.8, 7.31, 8.26], [6.05, 0.28, 7.79], [5.72, 3.52, 8.05], [1.97, 10.09, 8.06], [2.19, 2.6, 7.33], [0.02, 6.22, 8.5], [7.55, 3.46, 8.01], [1.31, 8.5, 8.64], [1.93, 0.83, 9.43], [5.3, 2.92, 9.72], [2.4, 5.77, 9.69], [5.89, 7.61, 9.76], [6.22, 10.44, 10.6], [7.56, 5.06, 10.92], [0.02, 2.29, 10.89], [4.98, 5.15, 11.06], [5.53, 8.81, 11.07], [1.67, 5.25, 11.26], [1.2, 8.9, 11.26], [3.81, 1.31, 11.27], [3.76, 8.92, 11.28], [2.44, 3.67, 11.71], [2.03, 6.48, 12.56], [6.31, 8.31, 12.66], [1.34, 0.73, 12.69], [5.62, 2.57, 12.79], [5.21, 5.36, 13.73], [3.91, 0.06, 13.99], [3.83, 7.77, 14.05], [6.45, 0.15, 14.09], [5.97, 3.74, 14.13], [2.14, 0.24, 14.25], [2.62, 3.82, 14.3], [0.0, 6.7, 14.34], [0.08, 3.91, 14.4], [1.38, 9.12, 14.66], [1.79, 1.41, 15.6], [5.17, 3.25, 15.7], [2.49, 6.16, 15.73], [5.86, 8.0, 15.83], [6.27, 0.29, 16.77], [7.57, 5.49, 17.03], [7.65, 2.7, 17.09], [5.03, 5.58, 17.14], [5.51, 9.17, 17.18], [1.69, 5.67, 17.3], [1.21, 9.25, 17.34], [3.82, 1.64, 17.38], [3.74, 9.34, 17.44], [2.44, 4.05, 17.7], [2.03, 6.84, 18.64], [6.31, 8.68, 18.74], [1.34, 1.09, 18.77], [5.62, 2.93, 18.87], [5.18, 5.64, 19.99], [3.93, 0.49, 19.96], [3.82, 8.15, 20.14], [6.46, 0.45, 20.24], [6.03, 4.03, 20.23], [2.17, 0.59, 20.29], [2.65, 4.24, 20.43], [0.01, 7.01, 20.38], [0.14, 4.25, 20.32], [1.41, 9.45, 20.56], [1.8, 1.72, 21.68], [5.46, 3.36, 21.85], [2.32, 6.62, 21.84], [5.88, 8.33, 21.91], [6.49, 0.37, 23.04], [7.61, 5.59, 23.09], [0.1, 2.91, 23.15], [5.08, 6.02, 23.07], [5.38, 9.41, 23.28], [1.69, 5.93, 23.43], [1.25, 9.4, 23.16], [3.87, 1.95, 23.33], [3.7, 9.91, 22.89], [2.63, 4.33, 23.34], [1.98, 7.42, 24.52], [5.43, 8.31, 24.77], [1.42, 3.6, 43.55], [5.42, 3.6, 43.55], [3.42, 1.7, 43.15], [7.25, 4.56, 42.71], [5.27, 2.0, 42.56], [1.57, 2.0, 42.56], [3.42, 4.54, 43.01], [7.25, 6.92, 42.53], [1.78, 5.56, 41.61], [5.06, 5.56, 41.6], [1.79, 2.87, 40.87], [5.04, 2.87, 40.88], [7.25, 4.39, 40.43], [3.42, 6.94, 39.9], [5.34, 4.55, 39.93], [1.51, 4.55, 39.94], [7.25, 2.12, 39.91], [3.42, 4.69, 39.47], [1.15, 6.13, 38.85], [5.69, 6.14, 38.85], [1.13, 3.52, 38.29], [5.71, 3.53, 38.29], [3.42, 2.09, 37.72], [7.25, 4.81, 37.28], [5.33, 1.94, 37.23], [1.51, 1.94, 37.23], [3.42, 4.32, 37.18], [7.25, 7.04, 36.74], [1.88, 5.6, 36.17], [4.96, 5.61, 36.17], [1.88, 2.98, 35.62], [4.96, 2.98, 35.62], [7.25, 4.42, 35.05], [3.42, 6.94, 34.61], [5.33, 4.57, 34.56], [1.51, 4.56, 34.56], [7.25, 2.19, 34.51], [3.42, 4.71, 34.07], [1.13, 6.15, 33.5], [5.71, 6.15, 33.5], [1.13, 3.52, 32.95], [5.71, 3.53, 32.95], [3.42, 2.09, 32.38], [7.25, 4.81, 31.94], [5.33, 1.94, 31.89], [1.51, 1.94, 31.89], [3.42, 4.32, 31.84], [7.25, 7.04, 31.39], [1.86, 5.58, 30.89], [4.97, 5.59, 30.87], [1.85, 2.98, 30.29], [4.96, 2.97, 30.29], [7.24, 4.47, 29.71], [3.46, 6.99, 29.12], [5.32, 4.58, 29.27], [1.51, 4.6, 29.26], [7.33, 2.18, 29.2], [3.41, 4.65, 28.8], [1.3, 6.22, 28.22], [5.61, 6.13, 28.17], [1.09, 3.47, 27.74], [5.64, 3.51, 27.69], [3.4, 2.4, 26.6], [7.18, 4.79, 26.66], [5.37, 1.95, 26.65], [1.43, 2.06, 26.5], [3.43, 4.67, 26.55], [7.3, 7.11, 26.41], [1.46, 5.11, 25.66], [5.28, 5.31, 25.53], [1.42, 8.85, 43.55], [5.42, 8.85, 43.55], [3.42, 6.95, 43.15], [7.25, 9.81, 42.71], [5.27, 7.25, 42.56], [1.57, 7.25, 42.56], [3.42, 9.78, 43.01], [7.25, 1.67, 42.53], [1.78, 0.31, 41.61], [5.06, 0.31, 41.6], [1.79, 8.12, 40.87], [5.04, 8.12, 40.88], [7.25, 9.64, 40.43], [3.42, 1.69, 39.9], [5.34, 9.8, 39.93], [1.51, 9.8, 39.94], [7.25, 7.37, 39.91], [3.42, 9.94, 39.47], [1.15, 0.88, 38.85], [5.69, 0.89, 38.85], [1.13, 8.77, 38.29], [5.71, 8.78, 38.29], [3.42, 7.34, 37.72], [7.25, 10.06, 37.28], [5.33, 7.19, 37.23], [1.51, 7.19, 37.23], [3.42, 9.57, 37.18], [7.25, 1.79, 36.74], [1.88, 0.36, 36.17], [4.96, 0.36, 36.17], [1.88, 8.23, 35.62], [4.96, 8.23, 35.62], [7.25, 9.67, 35.05], [3.42, 1.69, 34.61], [5.33, 9.81, 34.56], [1.51, 9.81, 34.56], [7.25, 7.44, 34.51], [3.42, 9.96, 34.07], [1.13, 0.9, 33.5], [5.71, 0.9, 33.5], [1.13, 8.77, 32.95], [5.71, 8.78, 32.95], [3.42, 7.34, 32.38], [7.25, 10.06, 31.94], [5.33, 7.19, 31.89], [1.51, 7.19, 31.89], [3.42, 9.57, 31.84], [7.25, 1.79, 31.39], [1.85, 0.37, 30.73], [5.01, 0.34, 30.82], [1.91, 8.23, 30.22], [4.94, 8.23, 30.27], [7.28, 9.58, 29.54], [3.39, 1.76, 29.25], [5.33, 9.8, 29.18], [1.54, 9.78, 29.05], [7.23, 7.33, 29.1], [3.44, 10.08, 28.64], [1.13, 0.88, 27.96], [5.78, 0.91, 28.16], [1.42, 8.86, 27.25], [5.48, 8.73, 27.57], [3.48, 7.04, 26.83], [7.01, 9.59, 26.27], [5.39, 7.12, 26.38], [1.55, 7.01, 26.38], [3.59, 9.38, 26.17], [7.16, 2.36, 25.86], [1.68, 1.05, 24.9], [4.97, 0.56, 25.47]], "largest_force_eV_per_A": 0.047}, "notes_on_the_results": {"warnings": ["Ba₂TiO₄'s bare levels, and so the dipole, are those of its partly filled plane, and may be far from a real surface's. So may the line-up, where the crystals hardly bond.", "Alone, the slab of Ba₂TiO₄ has rearranged, moving an atom of Ba by 1.3 Å. Its bare levels are that slab's, and the work is measured against it."]}, "run_times": ["structure search with the learned potential PET-MAD and D3 (224 atoms): 397 s on 16 vCPUs (AMD EPYC).", "r²SCAN+rVV10 potentials and edges of a bulk crystal in our DFT code, 2 runs (20 to 28 atoms): 5 to 15 s each on 16 vCPUs (AMD EPYC).", "HSE06 band edges of a bulk crystal in our DFT code (28 atoms): 9 s on 60 vCPUs (AMD EPYC).", "HSE06 band edges of a bulk crystal in our DFT code (20 atoms): 13 s on 16 vCPUs (AMD EPYC).", "r²SCAN+rVV10 relaxation of a slab in our DFT code, 3 runs (84 to 224 atoms): 61 to 417 s each on 16 vCPUs (AMD EPYC).", "r²SCAN+rVV10 single point of a slab in our DFT code, 3 runs (84 to 224 atoms): 49 to 342 s each on 16 vCPUs (AMD EPYC, Intel Xeon)."]}